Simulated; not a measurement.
{"material": "Im-3m Nb(111) on P-3m1 La₂O₂Se(0001)", "family": "metals on semiconductors and insulators", "design": {"substrate": "La2O2Se", "film": "Nb", "fit": 1}, "method": "One abrupt interface between two stoichiometric slabs in vacuum, at 0 K, with the film strained to the substrate. Each crystal was relaxed beforehand in r²SCAN+rVV10 in VASP. The learned potential PET-MAD ranked its faces and endings, and with D3 chose the arrangement, and but for a ferromagnet set the film's thinning and inner displacements and each slab's far face, which DFT holds as they are. r²SCAN+rVV10 in our DFT code (PAW, 480 eV, dipole correction) relaxed up to 6 Å on each side of the interface, and the same atoms of each slab alone, for up to three pairs of endings. The values are those of the pair with the highest work of separation less what its two cuts cost in the potential. Band edges are those of the unstrained bulk crystals in HSE06, plus any spin–orbit shift from r²SCAN in VASP, lined up by the atoms' potentials in each slab's middle, and followed to the interface along any field there.", "check_against_measurements": {"summary": "The barriers were compared with published measurements on 249 pairs, whatever face was measured and with a pair's two barriers related by its measured gap, and were 0.45 eV off for electrons and 0.53 for holes (root mean square), with the largest misses on wide gaps. Their differences between two substrates under one metal beat predicting none, though for electrons only narrowly without the gaps of over 5 eV, but those between two metals on one substrate didn't: they were 0.44 eV off against 0.38, though 70% of those measured at 0.2 eV or more had the right sign. The works were compared with those of 62 pairs, mostly from liquid drops on ceramics or glass and then raised by 28% (the median by which the solid metals' calculated surface energies exceed their liquids' measured surface tensions), and were 0.76 J/m² too high on average, most of all on nitrides, SiC and diamond, and their differences were worse than predicting none (1.04 against 0.54 J/m²). The dipole is unchecked. Where two metals' barriers were calculated to differ by 0.65 eV or more, the measured difference was typically a third of that, so a ranking of metals is the calculation's, and may not hold in real contacts. The 25 electron barriers that were calculated at 0.6 eV or less, with 1.5 eV or more for holes, were 0.5 eV too low on average. About a fifth of the library was added after this comparison: most of its magnets, ordered alloys and semimetals, every crystal of over 24 atoms, and those with Pr, Nd or a noble gas. Eleven electron barriers with those metals, seven of them Cr's, were then 0.77 eV off, or 0.43 without Cr on BN, which was 2.2 eV too low. Three more were stopped unfinished.", "properties": {"electron barrier": {"bar": "missed, with an error in a change of substrate of 0.63 eV, against a bar of 0.40 and 1.31 for predicting no change", "least_change_taken_as_resolved": "0.65 eV"}, "hole barrier": {"bar": "missed, with an error in a change of substrate of 0.80 eV, against a bar of 0.40 and 1.71 for predicting no change", "least_change_taken_as_resolved": "0.8 eV"}}, "failed": {"a barrier's change between two metals on one substrate": "an error of 0.44 eV, against a bar of 0.40 and 0.38 for predicting no change", "work of separation": "an error in a change of 1.04 J/m², against a bar of 0.45 and 0.54 for predicting no change"}}, "known_limit": "Against measurements of liquid metals on crystals with a gap, this method's works of separation did worse than predicting no change. They are those of ideal, clean faces, and can be many times the measured ones, above all on diamond, SiC and nitrides.", "warnings": ["Nothing tests whether the two crystals would react, or whether this interface could be grown. Other faces, endings or oxygen contents can give very different values."], "substrate": {"formula": "La2O2Se", "space_group": "P-3m1", "lattice_lengths_A": [4.074, 4.074, 7.153], "face": "(0001)", "cells_in_the_ending": 1, "outer_planes_before_relaxing": "O, La at 0.6 Å, Se at 2.7 Å", "hse06_gap_eV": 3.26, "spin_orbit_coupling_included": true, "bare_ionisation_energy_eV": 4.81, "bare_electron_affinity_eV": 1.55}, "film": {"formula": "Nb", "space_group": "Im-3m", "lattice_lengths_A": [3.294, 3.294, 3.294], "face": "(111)", "cells_in_the_ending": 1, "outer_planes_before_relaxing": "Nb, Nb at 1.0 Å, Nb at 1.9 Å, Nb at 2.9 Å", "bare_work_function_eV": 3.91}, "fit": "3 cells of Nb(111) on 4 of La₂O₂Se(0001), with [11-2] along [11-20], in 57.5 Å² and 99 atoms; the film is strained by +1.0% and +1.0% in the plane and −1.4% along its normal", "values": {"electron_barrier_eV": 0.85, "hole_barrier_eV": 2.41, "work_of_separation_J_per_m2": 1.81, "shortest_distance_across_A": 2.05, "interface_dipole_eV": 1.51}, "standard_errors": {}, "definitions": {"electron_barrier_eV": "The substrate's conduction edge less the Fermi level.", "hole_barrier_eV": "The Fermi level less the substrate's valence edge.", "work_of_separation_J_per_m2": "The energy to part the interface into two relaxed slabs, with the film still strained.", "shortest_distance_across_A": "The shortest distance between an atom of the substrate and one of the film.", "interface_dipole_eV": "How far joining raises the film's levels against the substrate's, from where a common vacuum level puts them."}, "search": ["the learned potential PET-MAD, with D3's dispersion, relaxed 32 placings, and has a work of separation of 2.12 J/m² for this one", "La₂O₂Se ends, before relaxing and in one cell of its face, in O, La at 0.6 Å, Se at 2.7 Å"], "other_endings": [], "bonding": "shortest distance across 2.05 Å (Nb–O, the film's atom first); contacts within 1.17 times their covalent radii and 0.7 Å of both atoms' shortest: Nb–O 7.0 per nm² at 2.05–2.09 Å, Nb–La 1.7 per nm² at 3.59 Å", "structure": {"cell_A": [[8.148, 0.0, 0.0], [-4.074, 7.056, 0.0], [0.0, 0.0, 46.08]], "symbols": "O La Se La O O La Se La O O La Se La O O La Se La O O La Se La O O La Se La O O La Se La O O La Se La O O La Se La O O La Se La O O La Se La O O La Se La O Nb Nb Nb Nb Nb Nb Nb Nb Nb Nb Nb Nb Nb Nb Nb Nb Nb Nb Nb Nb Nb Nb Nb Nb Nb Nb Nb Nb Nb Nb Nb Nb Nb Nb Nb Nb Nb Nb Nb", "substrate_atoms": 60, "positions_from_the_learned_potential_A": [[-0.0, 2.35, 6.91], [2.03, 1.18, 7.46], [-0.0, 0.0, 9.54], [-0.0, 2.35, 11.61], [2.04, 1.18, 12.24], [-0.0, 2.35, 14.01], [2.04, 1.18, 14.64], [0.0, 0.0, 16.7], [-0.0, 2.35, 18.77], [2.04, 1.18, 19.4], [-0.0, 2.35, 21.17], [2.04, 1.17, 21.76], [-0.0, 0.0, 23.92], [-0.27, 2.35, 25.91], [1.95, 1.44, 26.42], [-2.04, 5.88, 6.91], [-0.0, 4.7, 7.46], [-2.04, 3.53, 9.54], [-2.04, 5.88, 11.61], [-0.0, 4.7, 12.24], [-2.04, 5.88, 14.01], [-0.0, 4.7, 14.64], [-2.04, 3.53, 16.7], [-2.04, 5.88, 18.77], [-0.0, 4.7, 19.4], [-2.04, 5.88, 21.17], [-0.0, 4.71, 21.76], [-2.03, 3.6, 23.85], [-1.91, 6.12, 25.9], [0.0, 4.7, 26.68], [4.07, 2.35, 6.91], [6.11, 1.18, 7.46], [4.07, 0.0, 9.54], [4.07, 2.35, 11.61], [6.11, 1.18, 12.24], [4.07, 2.35, 14.01], [6.11, 1.18, 14.64], [4.07, -0.0, 16.7], [4.07, 2.35, 18.77], [6.11, 1.18, 19.4], [4.07, 2.35, 21.17], [6.12, 1.18, 21.76], [0.06, 7.02, 23.85], [4.07, 2.35, 25.77], [5.92, 0.96, 26.42], [2.04, 5.88, 6.91], [4.07, 4.7, 7.46], [2.04, 3.53, 9.54], [2.04, 5.88, 11.61], [4.07, 4.7, 12.24], [2.04, 5.88, 14.01], [4.07, 4.7, 14.64], [2.04, 3.53, 16.7], [2.04, 5.88, 18.77], [4.07, 4.7, 19.4], [2.04, 5.88, 21.17], [4.06, 4.71, 21.76], [1.97, 3.5, 23.85], [2.18, 5.65, 25.9], [4.35, 4.65, 26.42], [-2.72, 4.71, 39.17], [2.72, 4.71, 38.48], [4.08, 2.36, 37.69], [-2.72, 4.71, 36.64], [2.72, 4.71, 35.74], [4.08, 2.36, 34.79], [-2.71, 4.71, 33.86], [2.69, 4.72, 32.91], [4.08, 2.36, 32.04], [-2.7, 4.71, 31.06], [2.62, 4.74, 29.98], [4.08, 2.36, 29.39], [5.0, 4.63, 28.34], [5.43, 0.01, 39.17], [2.72, 0.01, 38.48], [0.0, 4.71, 37.69], [5.43, 0.01, 36.64], [2.72, 0.01, 35.74], [0.0, 4.71, 34.79], [5.44, 0.01, 33.86], [-1.35, 7.03, 32.91], [0.0, 4.71, 31.92], [5.43, 0.0, 31.06], [-1.33, 6.95, 29.98], [0.01, 4.71, 28.73], [5.57, 0.42, 28.35], [1.36, 2.36, 39.17], [-1.36, 2.36, 38.48], [0.0, 0.01, 37.69], [1.36, 2.36, 36.64], [-1.36, 2.36, 35.74], [0.0, 0.01, 34.79], [1.36, 2.36, 33.86], [-1.33, 2.38, 32.91], [0.0, 0.01, 31.97], [1.36, 2.36, 31.05], [-1.26, 2.43, 29.98], [-4.07, 7.06, 29.25], [1.65, 2.01, 28.34]], "relaxed_positions_A": [[-0.0, 2.35, 6.91], [2.03, 1.18, 7.46], [-0.0, 0.0, 9.54], [0.0, 2.35, 11.61], [2.04, 1.18, 12.24], [0.0, 2.35, 14.01], [2.04, 1.18, 14.64], [0.0, 0.0, 16.7], [0.0, 2.35, 18.77], [2.04, 1.18, 19.4], [0.0, 2.35, 21.17], [2.04, 1.17, 21.8], [-0.0, 0.0, 23.9], [-0.24, 2.35, 25.96], [1.96, 1.45, 26.43], [-2.04, 5.88, 6.91], [-0.0, 4.7, 7.46], [-2.04, 3.53, 9.54], [-2.04, 5.88, 11.61], [0.0, 4.7, 12.24], [-2.04, 5.88, 14.01], [0.0, 4.7, 14.64], [-2.04, 3.53, 16.7], [-2.04, 5.88, 18.77], [0.0, 4.7, 19.4], [-2.04, 5.88, 21.17], [-0.0, 4.71, 21.79], [-2.03, 3.58, 23.84], [-1.91, 6.09, 25.96], [0.0, 4.72, 26.67], [4.07, 2.35, 6.91], [6.11, 1.18, 7.46], [4.07, 0.0, 9.54], [4.07, 2.35, 11.61], [6.11, 1.18, 12.24], [4.07, 2.35, 14.01], [6.11, 1.18, 14.64], [4.07, 0.0, 16.7], [4.07, 2.35, 18.77], [6.11, 1.18, 19.4], [4.07, 2.35, 21.17], [6.12, 1.18, 21.8], [0.05, 7.02, 23.84], [4.08, 2.35, 25.81], [5.91, 0.96, 26.45], [2.04, 5.88, 6.91], [4.07, 4.7, 7.46], [2.04, 3.53, 9.54], [2.04, 5.88, 11.61], [4.07, 4.7, 12.24], [2.04, 5.88, 14.01], [4.07, 4.7, 14.64], [2.04, 3.53, 16.7], [2.04, 5.88, 18.77], [4.07, 4.7, 19.4], [2.04, 5.88, 21.17], [4.07, 4.71, 21.8], [1.98, 3.51, 23.84], [2.17, 5.67, 25.97], [4.36, 4.63, 26.43], [-2.72, 4.71, 39.18], [2.72, 4.71, 38.49], [4.08, 2.36, 37.7], [-2.71, 4.71, 36.65], [2.72, 4.71, 35.75], [4.08, 2.36, 34.8], [-2.71, 4.71, 33.87], [2.7, 4.7, 32.95], [4.08, 2.34, 32.05], [-2.72, 4.7, 31.1], [2.59, 4.74, 30.03], [4.06, 2.38, 29.4], [4.93, 4.64, 28.4], [5.43, 0.01, 39.18], [2.72, 0.0, 38.49], [0.0, 4.71, 37.7], [5.44, 0.0, 36.65], [2.72, 0.0, 35.75], [0.0, 4.71, 34.8], [5.44, 0.0, 33.87], [-1.36, 7.02, 32.95], [0.01, 4.7, 31.96], [5.43, -0.0, 31.08], [-1.32, 6.94, 30.03], [-0.01, 4.69, 28.77], [5.64, 0.48, 28.42], [1.36, 2.36, 39.18], [-1.36, 2.36, 38.49], [0.0, 0.01, 37.7], [1.36, 2.36, 36.65], [-1.36, 2.36, 35.75], [0.0, 0.0, 34.8], [1.36, 2.36, 33.87], [-1.33, 2.37, 32.93], [0.0, -0.01, 32.02], [1.37, 2.34, 31.1], [-1.27, 2.44, 30.03], [-4.04, 7.05, 29.3], [1.66, 1.94, 28.4]], "largest_force_eV_per_A": 0.027}, "run_times": ["structure search with the learned potential PET-MAD and D3 (99 atoms): 106 s on 16 vCPUs (AMD EPYC).", "r²SCAN+rVV10 potentials and edges of a bulk crystal in our DFT code (5 atoms): 5 s on 16 vCPUs (AMD EPYC).", "HSE06 band edges of a bulk crystal in our DFT code (5 atoms): 7 s on 16 vCPUs (AMD EPYC).", "r²SCAN+rVV10 relaxation of a slab in our DFT code, 3 runs (39 to 99 atoms): 22 to 295 s each on 16 vCPUs (AMD EPYC, Intel Xeon).", "r²SCAN+rVV10 single point of a slab in our DFT code (99 atoms): 546 s on 60 vCPUs (Intel Xeon).", "r²SCAN+rVV10 single point of a slab in our DFT code, 2 runs (39 to 60 atoms): 26 to 116 s each on 16 vCPUs (AMD EPYC)."]}